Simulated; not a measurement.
{"property": "how strain changes a point defect's energies", "host": "orthorhombic Si2N2O", "formula": "Si2N2O", "defect": "F on a site of O paired with a vacancy of N", "symbol": "F_O–v_N", "method": "Plane-wave PAW DFT, in a supercell of 160 sites with one k-point away from Γ, Gaussian smearing of 0.01 eV and no symmetry, at 0 K and without vibrations, dispersion or spin–orbit coupling. Each charge starts from its own lowest site, structure and spin, which a search of many sites, rebonded shapes and random moves had found in r²SCAN and HSE06, without strain and with an older build. HSE06 relaxed the atoms to 0.005 eV/Å without strain, and to 0.01 at each strain of the series. DD-r²SCAN and r²SCAN each moved the atoms again, without strain. Each method has its own lattice and elastic constants, and its cutoff's middle is 510 eV in HSE06, 570 eV in DD-r²SCAN and 570 eV in r²SCAN. DD-r²SCAN is a dielectric-dependent global hybrid on r²SCAN, whose 31.1% of exact exchange is the inverse of r²SCAN's optical permittivity. Each relaxed cell was searched for lower electronic states, with an open shell's net spin held. A strained one starts from the unstrained structure and magnetic order, so another form may come lower under strain. Dipoles come from the stress less the perfect supercell's, averaged over the defect's own symmetry. Charged formation energies have Kumagai and Oba's correction, with r²SCAN's static permittivity and its slope in the strain. Their dipoles take the band edge's own slope, in place of the program's estimated offset.", "known_error": "Against measurements, and as a share of their mean size, HSE06 missed the volumes of 12 dopants in Si, Ge, GaAs and diamond by 20% on average, the pressure shifts of 16 levels in Si, Ge, GaAs and InP by 19%, and the traceless dipoles of 6 defects in Si and diamond by 26%, with every clear sign right. Most of those levels' shifts are largely the band's own. No other host was checked, and so no oxide or nitride.", "definitions": "Strain and stress are positive in tension. The conventional cell's a lies along x and its b in the plane of x and y, and tensors are listed as xx, yy, zz, yz, xz and xy. The elastic dipole is minus the formation energy's slope in the strain, with the atoms' chemical potentials fixed. The relaxation volume is that energy's slope in the pressure, where 1 Å³ is 6.24 meV/GPa. It's the crystal's change of volume at a fixed number of sites. An atom's listed neighbours are only its nearest, and may leave out bonds that are over about a tenth longer. So these volumes and the series leave out the new site that a vacancy's atom may take elsewhere, which its formation volume and enthalpy would include. A charged defect's values depend on where its electrons go, and have the Fermi level tied to the valence band's top unless they name the conduction band. Where a strain splits either edge, dipoles and slopes take its mean, while the series takes the highest valence state and the lowest conduction one. Under biaxial strain the crystal is a film on the named plane with a free face, and under uniaxial stress a bar along the named direction with free sides, both by linear elasticity. The values hold only for the printed form and its copies under the host's symmetry. Any form on an unlike site or along an unlike bond wasn't strained, though it can lie close in energy and have slopes of the other sign.", "notes": ["By the search it can also take the charge 0 and +2, at which it wasn't strained.", "All the methods share a supercell and k-point that needn't have the host's symmetry. Where an unpaired electron has nearly equal orbitals to choose from, that can pick one or turn the dipole."], "host_crystal": {"space_group": "Cmc2_1", "a_b_c_Å": {"HSE06": [8.887, 5.506, 4.857], "DD-r²SCAN": [8.832, 5.474, 4.829], "r²SCAN": [8.885, 5.501, 4.856]}, "volume_per_atom_Å3": {"HSE06": 11.88, "DD-r²SCAN": 11.67, "r²SCAN": 11.87}, "bulk_modulus_GPa": {"HSE06": 143, "DD-r²SCAN": 147, "r²SCAN": 134}, "elastic_constants_in_HSE06_GPa": {"C11": 337, "C12": 91, "C13": 59, "C22": 260, "C23": 39, "C33": 337, "C44": 143, "C55": 64, "C66": 80}, "band_gap_eV": {"HSE06": 6.59, "DD-r²SCAN": 8.2, "r²SCAN": 5.63}, "gap_under_pressure_meV_per_GPa": {"HSE06": 57.8, "DD-r²SCAN": 63.2, "r²SCAN": 66.4}, "dipole_to_add_per_unit_charge_for_the_conduction_band_in_HSE06_eV": [11.1, 5.8, 9.1, 0.0, 0.0, 0.0]}, "states": [{"charge": -1, "net_spin_μB": 1, "structure_in_HSE06": {"point_group_within_0.04_Å": "1", "in_words": "One F lies between the sites, with 1 Si at 1.67 Å. A site of O, which in the perfect crystal has 2 neighbours at a mean 1.62 Å, is empty, with 1 Si at 1.07 Å and 1 Si at 1.49 Å from its middle. A site of N, which in the perfect crystal has 3 neighbours at a mean 1.72 Å, is empty, with 1 Si at 1.41 Å, 1 Si at 1.60 Å and 1 Si at 2.26 Å from its middle. The host's other largest moves are Si by 0.68 Å and Si by 0.31 Å. The largest moments, in μB, are 0.28 on Si, 0.16 on Si and 0.14 on Si.", "nearest_atoms_Å": ["F 0.44 1.65 0.55", "Si -0.29 0.20 0.21", "Si -0.91 -1.86 -1.92", "Si 2.18 -0.25 0.24", "Si -2.07 -2.94 0.04"]}, "Bader_charges_and_volumes_in_HSE06": "F -0.91 e and 13.7 Å³; the perfect host's N -2.39 e and 17.4 Å³; the perfect host's O -1.69 e and 17.7 Å³; the perfect host's Si +3.24 e and 3.0 Å³", "elastic_dipole_eV": {"HSE06": [-4.7, 2.1, -10.2, 5.1, 5.5, -4.0], "DD-r²SCAN": [-4.8, 2.5, -10.4, 5.9, 5.9, -4.2], "r²SCAN": [-3.9, 3.4, -9.1, 5.0, 5.5, -4.0]}, "relaxation_volume_Å3": {"HSE06": -4.2, "DD-r²SCAN": -3.9, "r²SCAN": -3.0}, "relaxation_volume_with_the_Fermi_level_at_the_conduction_band_Å3": {"HSE06": -13.4, "DD-r²SCAN": -14.0, "r²SCAN": -13.6}, "slopes_of_the_formation_energy": {"meV_per_%_of_biaxial_strain": {"(0 0 1)": {"HSE06": -4, "DD-r²SCAN": -4, "r²SCAN": -17}}, "meV_per_%_of_strain_under_uniaxial_stress": {"[1 0 0]": {"HSE06": 40, "DD-r²SCAN": 42, "r²SCAN": 39}}}}, {"charge": -2, "net_spin_μB": 0, "structure_in_HSE06": {"point_group_within_0.1_Å": "1", "in_words": "One F lies between the sites, with 1 Si at 1.69 Å. A site of N, which in the perfect crystal has 3 neighbours at a mean 1.72 Å, is empty, with 1 Si at 1.22 Å, 1 Si at 1.60 Å and 1 Si at 2.12 Å from its middle. A site of O, which in the perfect crystal has 2 neighbours at a mean 1.62 Å, is empty, with 1 Si at 1.07 Å and 1 Si at 1.47 Å from its middle. The host's other largest moves are Si by 0.62 Å and Si by 0.57 Å.", "nearest_atoms_Å": ["F 0.39 1.64 0.38", "Si -0.30 0.11 0.14", "Si -0.80 -1.62 -1.61", "Si 2.17 -0.24 0.35", "Si -2.03 -2.94 0.14"]}, "Bader_charges_and_volumes_in_HSE06": "F -0.91 e and 14.0 Å³", "elastic_dipole_eV": {"HSE06": [4.0, 5.2, -9.4, 0.2, 7.1, -5.1], "DD-r²SCAN": [4.6, 5.8, -9.6, 0.7, 7.7, -5.4], "r²SCAN": [4.8, 7.1, -7.9, 0.3, 7.3, -5.1]}, "relaxation_volume_Å3": {"HSE06": 0.1, "DD-r²SCAN": 0.5, "r²SCAN": 2.1}, "relaxation_volume_with_the_Fermi_level_at_the_conduction_band_Å3": {"HSE06": -18.5, "DD-r²SCAN": -19.8, "r²SCAN": -19.2}, "slopes_of_the_formation_energy": {"meV_per_%_of_biaxial_strain": {"(0 0 1)": {"HSE06": -120, "DD-r²SCAN": -129, "r²SCAN": -138}}, "meV_per_%_of_strain_under_uniaxial_stress": {"[1 0 0]": {"HSE06": -36, "DD-r²SCAN": -40, "r²SCAN": -37}}}}], "levels": [{"transition": "(-1/-2)", "above_the_valence_band_eV": {"HSE06": 4.88, "DD-r²SCAN": 6.02, "r²SCAN": 4.3}, "growth_of_its_distance_from_the_valence_band_meV_per_GPa": {"HSE06": 26, "DD-r²SCAN": 27, "r²SCAN": 32}, "growth_of_its_distance_from_the_conduction_band_meV_per_GPa": {"HSE06": 32, "DD-r²SCAN": 36, "r²SCAN": 35}}], "agreement_of_the_methods": "Each of the defect's volumes and slopes has 3 methods. Of the 10 that aren't close to zero, they agree on every sign, and their range is a median 13% of the largest size. They agree on the order of the charges' volumes.", "series_in_HSE06": {"hydrostatic_pressure": {"volume_change_%": [-1.5, 0.0, 1.5], "pressure_GPa": [2.08, 0.0, -2.21], "band_gap_eV": [6.716, 6.587, 6.467], "charge_-1": {"change_in_formation_energy_meV": [-51, 0, 60], "mean_distance_from_F_to_its_1_nearest_Si_Å": [1.669, 1.668, 1.667], "mean_distance_from_an_empty_site_of_N_to_its_neighbours_Å": [1.739, 1.757, 1.775]}, "charge_-2": {"change_in_formation_energy_meV": [11, 0, 4], "mean_distance_from_F_to_its_1_nearest_Si_Å": [1.695, 1.694, 1.693], "mean_distance_from_an_empty_site_of_N_to_its_neighbours_Å": [1.633, 1.646, 1.66]}, "(-1/-2)_above_the_valence_band_eV": [4.941, 4.878, 4.822]}, "biaxial_strain_on_(0 0 1)": {"strain_%": [-2.0, -1.0, 0.0, 1.0, 2.0], "stress_GPa": [-6.86, -3.59, 0.0, 3.87, 7.85], "volume_change_per_unit_strain": 1.71, "band_gap_eV": [6.892, 6.735, 6.587, 6.447, 6.306], "rise_of_the_valence_top_beyond_its_mean_slope_meV": [-27, -7, 0, -6, -22], "charge_-1": {"change_in_formation_energy_meV": [36, 8, 0, -7, -35], "mean_distance_from_F_to_its_1_nearest_Si_Å": [1.673, 1.671, 1.668, 1.664, 1.66], "mean_distance_from_an_empty_site_of_N_to_its_neighbours_Å": [1.722, 1.739, 1.757, 1.775, 1.794]}, "charge_-2": {"change_in_formation_energy_meV": [298, 133, 0, -120, -255], "mean_distance_from_F_to_its_1_nearest_Si_Å": [1.702, 1.699, 1.694, 1.688, 1.681], "mean_distance_from_an_empty_site_of_N_to_its_neighbours_Å": [1.619, 1.632, 1.646, 1.661, 1.675]}, "(-1/-2)_above_the_valence_band_eV": [5.141, 5.003, 4.878, 4.765, 4.658]}, "uniaxial_stress_along_[1 0 0]": {"strain_%": [-1.0, 0.0, 1.0], "stress_GPa": [-2.97, 0.0, 3.0], "volume_change_per_unit_strain": 0.53, "band_gap_eV": [6.659, 6.587, 6.501], "charge_-1": {"change_in_formation_energy_meV": [-47, 0, 33], "mean_distance_from_F_to_its_1_nearest_Si_Å": [1.672, 1.668, 1.664], "mean_distance_from_an_empty_site_of_N_to_its_neighbours_Å": [1.755, 1.757, 1.758]}, "charge_-2": {"change_in_formation_energy_meV": [26, 0, -44], "mean_distance_from_F_to_its_1_nearest_Si_Å": [1.701, 1.694, 1.688], "mean_distance_from_an_empty_site_of_N_to_its_neighbours_Å": [1.643, 1.646, 1.649]}, "(-1/-2)_above_the_valence_band_eV": [4.951, 4.878, 4.801]}}, "run_times": ["HSE06 relaxation and search for lower states of the perfect supercell, in the DFT code (160 atoms): 24 s on one H200.", "HSE06 relaxation and search for lower states, in the DFT code, 2 runs (159 atoms): 28 to 30 s each on one H100.", "HSE06 relaxations and searches for lower states under strain of the perfect supercell, in the DFT code, 3 runs (160 atoms): 44 to 80 s each on one H200.", "HSE06 relaxations and searches for lower states under strain, in the DFT code, 2 runs (159 atoms): 159 to 167 s each on one H100.", "DD-r²SCAN relaxation and search for lower states of the perfect supercell, in the DFT code (160 atoms): 47 s on one H200.", "DD-r²SCAN relaxation and search for lower states, in the DFT code, 2 runs (159 atoms): 36 to 37 s each on one H100.", "r²SCAN relaxation and search for lower states of the perfect supercell, in the DFT code (160 atoms): 101 s on 8 vCPUs (AMD EPYC).", "r²SCAN relaxation and search for lower states, in the DFT code, 2 runs (159 atoms): 151 to 285 s each on 8 vCPUs (Intel Xeon)."]}